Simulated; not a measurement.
{"formula": "Ra2P2S6", "space_group": "P2_1/c", "property": "band gap", "method": {"name": "HSE06, without phonons or spin–orbit coupling, but for the values that name the coupling", "program": "dft", "known_error": "In our tests on crystals other than halides to which it gave 4 to 6 eV, HSE06 missed 14 measured band gaps by 0.4 eV on average, nearly always too narrow, and 28 edges of absorption by as much, either way."}, "notes": ["HSE06's band edges were sought on its k-mesh, at points where the ground state's bands lie at or near their edges, and where its own levels pointed to a narrower gap. So a place that symmetry doesn't fix is usually taken from those bands, and is only rough.", "The change that spin–orbit coupling makes to the gap is from HSE06 made self-consistent with it.", "Coordinates of k are in the reciprocal axes of the conventional cell.", "The remaining notes are on the crystal's structure and ground state.", "Nearly all the compounds of Ra from which the hull is built are copies of like elements' compounds, so a missing competing phase is likelier than usual."], "caution": "The crystal's structure or ground state is in some doubt; see the notes after the results.", "structure": {"cell": {"a": 6.87, "b": 7.435, "c": 12.483, "beta": 124.52}, "sites": [["Ra", "4e", 0.2201, 0.0711, 0.2471], ["P", "4e", 0.4739, 0.6218, 0.442], ["S", "4e", 0.2792, 0.7098, 0.973], ["S", "4e", 0.2963, 0.541, 0.2543], ["S", "4e", 0.1992, 0.2804, 0.4858]], "relaxed_in": "r²SCAN+rVV10", "starting_structure": "a guess, made by putting other elements into another crystal's structure, with its cell estimated from like compounds, by learned potentials and a fit to DFT's volumes"}, "values": {"band_gap_eV": 4.17, "gap_type": "indirect", "valence_top_at": "Γ", "conduction_bottom_at": "near k = (0.08, 0.39, 0.31)", "least_direct_gap_eV": 4.34, "least_direct_gap_at": "near k = (0.01, 0.33, 0.27)", "band_gap_with_spin_orbit_eV": 4.17, "least_direct_gap_with_spin_orbit_eV": 4.33}, "ground_state": {"method": "r²SCAN+rVV10", "program": "dft", "energy_above_hull_meV_per_atom": 0, "band_gap_eV": 3.45, "band_gap_with_spin_orbit_eV": 3.45, "magnetic_order": "none"}, "notes_on_the_results": {"notes": ["The remaining notes are on the crystal's structure and ground state.", "The crystal's relaxation moved far from the starting structure."]}, "run_times": {"this_property": ["HSE06 single point with band energies, 2 runs (20 atoms): 25 s (8 k-points, bands at 2 k-points) and 62 s (12 k-points, bands at 9 k-points) on 32 vCPUs (Intel Xeon).", "HSE06+SOC single point with band energies (20 atoms, 8 k-points, bands at 2 k-points): 12 min on 32 vCPUs (Intel Xeon).", "Together these used 7.1 vCPU-hours."]}}